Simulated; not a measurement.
{"title": "Ordered monolayers of R–COOH (R = octyl) on bare Ru(0001)", "method": "Plane-wave PAW DFT in VASP 6.6.1, at 0 K with no vibrations. rev-vdW-DF2 relaxed the structures, and r²SCAN+rVV10, optB88-vdW and BEEF-vdW are single points on those. The three vdW-DFs use VASP's recommended PAW datasets at 500 eV, and r²SCAN+rVV10 harder ones at 600 eV. The single points have real-space projectors, a dipole correction and on a metal a finer mesh of k-points than the relaxations. Smearing is Gaussian, of 0.15 eV on a metal and otherwise 0.03, and energies are extrapolated to none. At each density, rigid molecules with extended chains were packed from random starts, the learned potential PET-MAD-S with D3 relaxed and varied the best of those, and DFT relaxed the lowest few. The free molecule is the lowest of up to four conformers, with its chain extended.", "known_errors": "This kind of calculation missed our marks against measured monolayers, each of which was compared at its measured density, or else at the one with the lowest energy per molecule. For 33 layers the change of work function was off by 0.5 to 0.6 eV (69 to 87%, by the functional), mostly too negative, which is about as poor as guessing one value. Only 8 of those were measured from a clean face, and there rev-vdW-DF2 was off by 0.4 eV (56%). The tilts of 22 were off by 23° (109%), mostly too large. The thicknesses of 13 were off by 18%, and the densities of 18 by 19%, both mostly too small. The energies are unchecked. A second, harder search of 55 random layers found a packing over 0.1 eV lower for 3 of them, by up to 0.3 eV (16%). It moved their changes of work function, which depend strongly on the packing, by about 0.14 eV (12%) on average, and by up to 1.6 eV. Finer k-points moved 16 layers' energies by at most 0.02 eV (0.3% on average). The layer is a perfect crystal with at most three molecules in its cell, on a flat face. So small a cell can space the heads unevenly, which overstates a layer's crowding. A real layer has disordered chains, domains and pinholes, and may rebuild the face, as thiolates do on Cu, Ag and Au by binding adatoms. The search started from the stated form of the head, with acidic protons free to move, so another form may be lower. No barrier to forming the layer, or to its falling apart, was calculated. The energies leave out the entropy that a gas loses on binding, and any solvent, so they don't by themselves say which density forms. ", "face": {"name": "bare Ru(0001)", "made": "The slab was cut from the bulk crystal, with 4 atomic layers. The lowest 2 are held at the bulk's places. It keeps the lattice constants of r²SCAN+rVV10, and was relaxed again in each layer's own cell."}, "molecule": {"formula": "C₉H₁₈O₂", "smiles": "OC(=O)CCCCCCCC", "R": "octyl"}, "equation": "R–COOH → RCOO* + ½ H₂", "notation": "* marks what is on the face, and a negative energy is downhill from the clean face and the gas. A tilt is from the face's normal, and the thickness runs from the clean face's highest atom to each molecule's highest, both other than H, and is averaged over the cell's molecules. The change of work function is that of the vacuum level over the face, against that under the slab.", "layers": [{"molecules_per_nm²": 5.29, "area_per_molecule_Å²": 18.9, "molecules_in_the_cell": 1, "k_points": "10×10", "energy_of_the_equation_per_molecule_eV": {"rev-vdW-DF2": -1.87, "r²SCAN+rVV10": -2.03, "optB88-vdW": -2.23, "BEEF-vdW": -1.42}, "energy_per_area_in_rev-vdW-DF2_eV_per_nm²": -9.9, "change_of_work_function_eV": {"rev-vdW-DF2": -1.84, "r²SCAN+rVV10": -1.84, "optB88-vdW": -1.79, "BEEF-vdW": -1.64}, "work_function_of_the_clean_slab_eV": {"rev-vdW-DF2": 5.34, "r²SCAN+rVV10": 5.17, "optB88-vdW": 5.32, "BEEF-vdW": 5.23}, "tilt_of_each_tail_degrees": [23], "thickness_Å": 12.2, "gauche_bonds_within_the_cell's_tails": 0, "each_molecule's_bonds_to_the_face_Å": ["O–Ru 2.09, O–Ru 2.11"], "packings_relaxed_with_the_potential": 57, "DFT's_other_packings_above_it_eV_per_molecule": [0.04, 0.08]}, {"molecules_per_nm²": 4.54, "area_per_molecule_Å²": 22.0, "molecules_in_the_cell": 2, "k_points": "5×9", "energy_of_the_equation_per_molecule_eV": {"rev-vdW-DF2": -1.97, "r²SCAN+rVV10": -2.16, "optB88-vdW": -2.32, "BEEF-vdW": -1.47}, "energy_per_area_in_rev-vdW-DF2_eV_per_nm²": -9.0, "change_of_work_function_eV": {"rev-vdW-DF2": -1.52, "r²SCAN+rVV10": -1.51, "optB88-vdW": -1.47, "BEEF-vdW": -1.33}, "work_function_of_the_clean_slab_eV": {"rev-vdW-DF2": 5.34, "r²SCAN+rVV10": 5.16, "optB88-vdW": 5.32, "BEEF-vdW": 5.23}, "tilt_of_each_tail_degrees": [41, 39], "thickness_Å": 10.7, "gauche_bonds_within_the_cell's_tails": 0, "each_molecule's_bonds_to_the_face_Å": ["O–Ru 2.08, O–Ru 2.10", "O–Ru 2.09, O–Ru 2.10"], "packings_relaxed_with_the_potential": 80, "DFT's_other_packings_above_it_eV_per_molecule": [0.08, 0.1]}, {"molecules_per_nm²": 3.97, "area_per_molecule_Å²": 25.2, "molecules_in_the_cell": 1, "k_points": "8×9", "energy_of_the_equation_per_molecule_eV": {"rev-vdW-DF2": -1.9, "r²SCAN+rVV10": -2.07, "optB88-vdW": -2.25, "BEEF-vdW": -1.46}, "energy_per_area_in_rev-vdW-DF2_eV_per_nm²": -7.6, "change_of_work_function_eV": {"rev-vdW-DF2": -1.6, "r²SCAN+rVV10": -1.63, "optB88-vdW": -1.55, "BEEF-vdW": -1.43}, "work_function_of_the_clean_slab_eV": {"rev-vdW-DF2": 5.35, "r²SCAN+rVV10": 5.17, "optB88-vdW": 5.32, "BEEF-vdW": 5.23}, "tilt_of_each_tail_degrees": [49], "thickness_Å": 9.7, "gauche_bonds_within_the_cell's_tails": 0, "each_molecule's_bonds_to_the_face_Å": ["O–Ru 2.10, O–Ru 2.11"], "packings_relaxed_with_the_potential": 75, "DFT's_other_packings_above_it_eV_per_molecule": [0.05, 0.06]}], "between_the_densities": {"molecules_per_nm²_with_the_lowest_energy_per_molecule": {"rev-vdW-DF2": 4.54, "r²SCAN+rVV10": 4.54, "optB88-vdW": 4.54, "BEEF-vdW": 4.54}, "one_density_is_within_0.05_eV_of_the_lowest_in_every_method": true, "energy_of_each_added_molecule_eV": {"from 3.97 to 4.54 per nm²": {"rev-vdW-DF2": -2.5, "r²SCAN+rVV10": -2.8, "optB88-vdW": -2.8, "BEEF-vdW": -1.5}, "from 4.54 to 5.29 per nm²": {"rev-vdW-DF2": -1.2, "r²SCAN+rVV10": -1.2, "optB88-vdW": -1.7, "BEEF-vdW": -1.1}}, "note": "An added molecule's energy is a small difference between two layers, which magnifies their errors several times."}, "structure_of_one_layer": {"molecules_per_nm²": 4.54, "cell_Å": [[-9.44, 2.336, 0.0], [0.0, -4.671, 0.0], [0.0, 0.0, 36.0]], "atoms_Å": ["Ru -6.74 -0.78 1.00 held", "Ru -5.39 -1.56 3.13 held", "Ru -6.74 -0.78 5.28", "Ru -5.37 -1.57 7.35", "Ru -8.09 1.56 1.00 held", "Ru -6.74 0.78 3.13 held", "Ru -8.09 1.55 5.29", "Ru -6.71 0.79 7.35", "Ru -4.05 -0.78 1.00 held", "Ru -2.70 -1.56 3.13 held", "Ru -4.05 -0.78 5.27", "Ru -2.69 -1.56 7.31", "Ru -5.39 -3.11 1.00 held", "Ru -4.05 0.78 3.13 held", "Ru -5.39 -3.11 5.27", "Ru -3.99 0.77 7.30", "Ru -1.35 -0.78 1.00 held", "Ru 0.00 -1.56 3.13 held", "Ru -1.34 -0.78 5.27", "Ru -0.03 -1.57 7.35", "Ru -2.70 -3.11 1.00 held", "Ru -1.35 -3.89 3.13 held", "Ru -2.70 -3.12 5.25", "Ru -1.40 -3.90 7.30", "Ru 0.00 -3.11 1.00 held", "Ru -8.09 -1.56 3.13 held", "Ru 0.00 -3.11 5.27", "Ru -8.12 -1.55 7.35", "O -6.48 -3.76 9.41", "C -5.72 -2.90 9.98", "O -5.28 -1.83 9.43", "C -5.23 -3.26 11.36", "C -4.26 -2.30 12.03", "C -3.56 -2.97 13.21", "C -2.65 -2.05 14.02", "C -1.91 -2.80 15.13", "C -0.98 -1.94 15.98", "C -0.29 -2.73 17.09", "C 0.66 -1.88 17.94", "H -6.11 -3.47 12.00", "H -4.75 -4.25 11.21", "H -3.51 -1.96 11.29", "H -4.80 -1.40 12.37", "H -2.98 -3.83 12.84", "H -4.33 -3.39 13.89", "H -3.24 -1.22 14.46", "H -1.91 -1.57 13.34", "H -2.66 -3.28 15.79", "H -1.34 -3.63 14.68", "H -0.21 -1.48 15.32", "H -1.55 -1.10 16.42", "H -1.06 -3.19 17.74", "H 0.27 -3.57 16.64", "H 0.12 -1.06 18.43", "H 1.45 -1.43 17.31", "H 1.15 -2.49 18.72", "O -9.58 0.46 9.43", "C -9.17 -0.63 9.97", "O -8.38 -1.46 9.42", "C -9.83 -1.02 11.27", "C -8.99 -1.86 12.23", "C -7.95 -1.03 12.98", "C -7.32 -1.76 14.17", "C -6.40 -0.88 15.01", "C -5.79 -1.60 16.21", "C -4.86 -0.72 17.04", "C -4.21 -1.47 18.21", "H -10.21 -0.12 11.76", "H -10.71 -1.61 10.93", "H -9.67 -2.33 12.97", "H -8.51 -2.69 11.67", "H -8.43 -0.11 13.35", "H -7.16 -0.71 12.28", "H -6.77 -2.66 13.83", "H -8.14 -2.15 14.82", "H -5.58 -0.50 14.37", "H -6.96 0.01 15.36", "H -6.60 -1.99 16.86", "H -5.23 -2.49 15.86", "H -4.07 -0.31 16.39", "H -5.42 0.14 17.43", "H -3.62 -2.33 17.85", "H -4.97 -1.86 18.90", "H -3.53 -0.82 18.79"]}, "run_times": ["rev-vdW-DF2 relaxation of a molecule in VASP, with the learned potential PET-MAD-S choosing the steps, 2 runs (29 atoms): 282 to 550 s each on 32 vCPUs (AMD EPYC, Intel Xeon).", "single points of a molecule in VASP, in rev-vdW-DF2, optB88-vdW, BEEF-vdW (29 atoms): 417 s on 32 vCPUs (AMD EPYC).", "single points of a molecule in VASP, in r²SCAN+rVV10 (29 atoms): 352 s on 32 vCPUs (AMD EPYC).", "rev-vdW-DF2 relaxation of a molecule in VASP, with the learned potential PET-MAD-S choosing the steps (2 atoms): 160 s on 8 vCPUs (AMD EPYC).", "single points of a molecule in VASP, in rev-vdW-DF2, optB88-vdW, BEEF-vdW (2 atoms): 206 s on 8 vCPUs (AMD EPYC).", "single points of a molecule in VASP, in r²SCAN+rVV10 (2 atoms): 183 s on 8 vCPUs (AMD EPYC).", "search over packings with the learned potential PET-MAD-S and D3, 2 runs (40 to 44 atoms): 260 to 435 s each on 16 vCPUs (AMD EPYC).", "rev-vdW-DF2 relaxation in VASP, with the learned potential PET-MAD-S choosing the steps, 14 runs (12 to 44 atoms): 484 to 10,126 s each on 16 vCPUs (AMD EPYC, Intel Xeon).", "single points in VASP, in rev-vdW-DF2, optB88-vdW, BEEF-vdW, 8 runs (12 to 44 atoms): 2,338 to 7,314 s each on 16 vCPUs (AMD EPYC).", "single points in VASP, in r²SCAN+rVV10, 6 runs (12 to 84 atoms): 1,094 to 6,953 s each on 32 vCPUs (AMD EPYC, Intel Xeon).", "single points in VASP, in rev-vdW-DF2, with spin, 2 runs (40 to 44 atoms): 855 to 959 s each on 16 vCPUs (AMD EPYC).", "search over packings with the learned potential PET-MAD-S and D3 (84 atoms): 420 s on 32 vCPUs (AMD EPYC).", "rev-vdW-DF2 relaxation in VASP, with the learned potential PET-MAD-S choosing the steps, 3 runs (84 atoms): 5,904 to 9,872 s each on 32 vCPUs (AMD EPYC, Intel Xeon).", "single points in VASP, in rev-vdW-DF2, optB88-vdW, BEEF-vdW, 2 runs (84 atoms): 4,281 to 5,148 s each on 32 vCPUs (AMD EPYC).", "single points in VASP, in rev-vdW-DF2, with spin (84 atoms): 1,628 s on 32 vCPUs (AMD EPYC)."]}